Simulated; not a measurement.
{"formula": "Rb2ZnPt2O6", "space_group": "C2/m", "property": "Bader charges", "method": {"name": "r²SCAN, with Bader's analysis of the density", "program": "our DFT code", "known_error": "In our tests on over 100 crystals, our DFT code's and VASP's mean charges of an element differed by 0.01 e in the median, and by about 0.3 e at most, in perchlorates, where our DFT code's match a calculation with all the electrons."}, "notes": ["A Bader charge is not an oxidation state: in a salt it's usually smaller, and in an alloy it also counts how the atoms share the space.", "Our own script averages the atoms' charges, and gives any maximum of the density on a bond between two like atoms of a non-metal or metalloid to those atoms.", "The values leave out spin–orbit coupling.", "The remaining notes are on the crystal's structure and ground state.", "The gap of an oxide of Zn, Cd, In or tetravalent Sn in r²SCAN is often half the real one.", "With spin–orbit coupling a gap in r²SCAN is usually too narrow, so it needn't be nearer the real one than the gap without."], "structure": {"cell": {"a": 5.441, "b": 9.469, "c": 6.525, "beta": 105.44}, "sites": [["Rb", "4g", 0, 0.1651, 0], ["Zn", "2c", 0, 0, 0.5], ["Pt", "4h", 0, 0.3338, 0.5], ["O", "4i", 0.2951, 0, 0.341], ["O", "8j", 0.2216, 0.1719, 0.6569]], "relaxed_in": "r²SCAN", "starting_structure": "a guess, made by putting other elements into another crystal's structure, and relaxing or resizing it with learned potentials"}, "values": {"mean_charges_e": {"Rb": 0.86, "Zn": 1.32, "Pt": 1.53, "O": -1.02}, "mean_basin_volumes_Å3": {"Rb": 22.6, "Zn": 9.4, "Pt": 13.4, "O": 12.8}}, "ground_state": {"method": "r²SCAN", "program": "our DFT code", "energy_above_hull_meV_per_atom": 0, "magnetic_order": "none"}, "notes_on_the_results": {"notes": ["The basins leave out 2% of the cell, where the density is under 0.001 electrons per bohr³."]}, "run_times": {"this_property": ["Our DFT code, r²SCAN single point with Bader charges (11 atoms, 245 k-points): 34 s on 4 vCPUs (Intel Xeon)."]}}